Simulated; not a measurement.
{"material": "C2/m SrBi₂O₄(100) on R32 Ga₇Te₁₀(01-12)", "family": "junctions of semiconductors and insulators", "design": {"substrate": "Ga7Te10", "film": "SrBi2O4", "fit": 1}, "method": "One abrupt interface between two stoichiometric slabs in vacuum, at 0 K, with the film strained to the substrate. Indices are on the axes of each space group's standard setting. Each crystal was relaxed beforehand in r²SCAN+rVV10 in VASP. The learned potential PET-MAD ranked its faces and endings, and with D3 chose the arrangement, and but for magnetic metals and some other magnets set the film's thinning and inner displacements and each slab's far face, which DFT holds as they are. r²SCAN+rVV10 in our DFT code (PAW, 480 eV, dipole correction) relaxed up to 6 Å on each side of the interface, and the same atoms of each slab alone, for up to three pairs of endings. The values are those of the pair with the highest work of separation less the cost of its two cuts, which is the potential's less what the bare slabs gain in DFT. Band edges are those of the unstrained bulk crystals in HSE06, plus any spin–orbit shift from r²SCAN in VASP, lined up by the atoms' potentials in each slab's middle, and followed to the interface along any field there.", "check_against_measurements": {"summary": "The valence offsets were compared with published measurements on 103 pairs, whatever face was measured, and the conduction offsets on 40, many of them derived from measured gaps. They were 0.91 and 0.93 eV off (root mean square). Half of the valence offsets were within 0.38 eV, but 19 missed by over 1 eV, and the worst by 3.9 eV. Sorted afterwards, those with a face that is said to be made neutral by a partly filled plane, or with a warning of a field, did no better than predicting no change, and those with a gap of over 6 eV were about 1.2 eV off. The work and the dipole are unchecked. About a fifth of the library was added after this comparison: most of its magnets, ordered alloys and semimetals, every crystal of over 24 atoms, and those with Pr, Nd or a noble gas.", "properties": {"valence offset": {"bar": "missed, with a mean error in a change of 0.92 eV, against a bar of 0.35 and 1.76 for predicting no change", "least_change_taken_as_resolved": "0.95 eV"}, "conduction offset": {"bar": "missed, with a mean error in a change of 0.70 eV, against a bar of 0.35 and 1.42 for predicting no change", "least_change_taken_as_resolved": "0.95 eV"}}}, "known_limit": "Our DFT code often warns that a k-mesh, which is shifted off Γ, lacks the crystal's symmetry. For 107 bulk crystals with that warning, the HSE06 gaps were within 0.1 eV of VASP's. Its effect on the slabs is untested.", "warnings": ["Only those faces of Ga₇Te₁₀ that have small cells were tried, so it may have one of lower energy.", "Nothing tests how far the two crystals would react in time, or whether this interface could be grown. Other faces, endings or oxygen contents can give very different values."], "caution": "Some of these results are doubtful; see the notes after them.", "substrate": {"formula": "Ga7Te10", "space_group": "R32", "lattice_lengths_A": [14.383, 14.383, 17.891], "face": "(01-12)", "cells_in_the_ending": 1, "outer_planes_before_relaxing": "Te, Ga₂Te at 0.7 Å, GaTe at 1.1 Å, Te₂ at 1.6 Å (the cut goes through a plane of Te₂, and leaves it partly filled, with Te)", "on_the_relaxed_bare_face": "each element's outermost atom lies at a depth of 0.0 Å for Te and 0.7 Å for Ga", "hse06_gap_eV": 1.49, "r2scan_rvv10_gap_without_spin_orbit_coupling_eV": 1.15, "spin_orbit_coupling_included": true, "bare_ionisation_energy_eV": 5.36, "bare_electron_affinity_eV": 3.87}, "film": {"formula": "SrBi2O4", "space_group": "C2/m", "lattice_lengths_A": [19.207, 4.337, 6.036], "face": "(100)", "cells_in_the_ending": 1, "outer_planes_before_relaxing": "BiO₂, Bi at 0.4 Å, O at 1.9 Å, O at 2.5 Å", "on_the_relaxed_bare_face": "each element's outermost atom lies at a depth of 0.0 Å for Bi, 0.3 Å for O and 3.1 Å for Sr", "note": "The lattice lengths are the unstrained crystal's, and the bare levels the strained film's.", "hse06_gap_eV": 3.53, "r2scan_rvv10_gap_without_spin_orbit_coupling_eV": 2.99, "spin_orbit_coupling_included": true, "bare_ionisation_energy_eV": 5.41, "bare_electron_affinity_eV": 1.88}, "fit": "6 cells of SrBi₂O₄(100) on 1 of Ga₇Te₁₀(01-12), with [021] along [01-1-1], in 147.0 Å² and 304 atoms; the film is strained by −2.5% and −4.0% in the plane and +2.6% along its normal", "values": {"valence_offset_eV": -1.32, "conduction_offset_eV": 0.73, "work_of_separation_J_per_m2": 0.39, "shortest_distance_across_A": 1.79, "interface_dipole_eV": -1.26, "alignment": "straddling (type I), with the lower conduction edge in Ga₇Te₁₀ and the higher valence edge in Ga₇Te₁₀"}, "standard_errors": {"valence_offset_eV": 0.1, "conduction_offset_eV": 0.1, "interface_dipole_eV": 0.1}, "definitions": {"valence_offset_eV": "The film's valence edge less the substrate's.", "conduction_offset_eV": "The film's conduction edge less the substrate's.", "work_of_separation_J_per_m2": "The energy to part the interface into two relaxed slabs, with the film still strained.", "shortest_distance_across_A": "The shortest distance between an atom of the substrate and one of the film.", "interface_dipole_eV": "How far joining raises the film's levels against the substrate's, from where a common vacuum level puts them.", "standard_errors": "Rough allowances for tied endings, a field in a slab, charge in r²SCAN's bands or a semimetal's gap on the k-mesh. They aren't statistical, and leave out the method's own error."}, "search": ["the learned potential PET-MAD, with D3's dispersion, relaxed 32 placings, and has a work of separation of 0.36 J/m² for this one", "Ga₇Te₁₀ ends, before relaxing and in one cell of its face, in Te, Ga₂Te at 0.7 Å, GaTe at 1.1 Å, Te₂ at 1.6 Å (the cut goes through a plane of Te₂, and leaves it partly filled, with Te)", "SrBi₂O₄ ends, before relaxing and in one cell of its face, in BiO₂, Bi at 0.4 Å, O at 1.9 Å, O at 2.5 Å"], "other_endings": [], "bonding": "shortest distance across 1.79 Å (O–Ga, the film's atom first); contacts within 1.17 times their covalent radii and 0.7 Å of both atoms' shortest: O–Ga 0.7 per nm² at 1.79 Å", "structure": {"cell_A": [[10.224, 0.0, 0.0], [0.0, 14.383, 0.0], [0.0, 0.0, 61.44]], "symbols": "Te Ga Ga Te Ga Te Te Te Te Ga Te Te Te Ga Te Ga Ga Ga Ga Te Ga Te Te Te Ga Te Te Te Te Ga Te Ga Ga Te Te Ga Ga Te Ga Te Te Te Te Ga Te Te Te Ga Te Ga Ga Ga Ga Te Ga Te Te Te Ga Te Te Te Te Ga Te Ga Ga Te Te Ga Ga Te Ga Te Te Te Te Ga Te Te Te Ga Te Ga Ga Ga Ga Te Ga Te Te Te Ga Te Te Te Te Ga Te Ga Ga Te Te Ga Ga Te Ga Te Te Te Te Ga Te Te Te Ga Te Ga Ga Ga Ga Te Ga Te Te Te Ga Te Te Te Te Ga Te Ga Ga Te Bi O O Bi O O Sr Sr O O Bi O O Bi Bi O O Bi O O Sr Sr O O Bi O O Bi Bi O O Bi O O Sr Sr O O Bi O O Bi Bi O O Bi O O Sr Sr O O Bi O O Bi Bi O O Bi O O Sr Sr O O Bi O O Bi Bi O O Bi O O Sr Sr O O Bi O O Bi Bi O O Bi O O Sr Sr O O Bi O O Bi Bi O O Bi O O Sr Sr O O Bi O O Bi Bi O O Bi O O Sr Sr O O Bi O O Bi Bi O O Bi O O Sr Sr O O Bi O O Bi Bi O O Bi O O Sr Sr O O Bi O O Bi Bi O O Bi O O Sr Sr O O Bi O O Bi", "substrate_atoms": 136, "positions_from_the_learned_potential_A": [[0.3, 5.99, 6.78], [9.06, 10.29, 7.89], [4.65, 3.67, 7.67], [7.86, 12.61, 7.61], [9.47, 0.11, 8.46], [7.32, 8.45, 8.0], [8.71, 2.45, 8.02], [4.73, 0.68, 8.38], [1.29, 10.12, 8.27], [1.19, 7.51, 8.53], [3.77, 7.21, 9.12], [2.02, 3.57, 9.25], [4.52, 11.44, 9.75], [6.68, 1.88, 9.6], [1.13, 13.74, 10.05], [6.94, 12.2, 10.15], [2.99, 1.35, 10.24], [8.12, 8.37, 10.46], [3.73, 4.99, 10.59], [10.02, 6.6, 10.72], [4.26, 9.13, 10.88], [6.25, 4.32, 10.42], [8.83, 10.8, 11.4], [7.22, 0.08, 11.53], [9.83, 0.29, 12.07], [9.84, 2.92, 12.12], [6.19, 7.91, 12.23], [2.18, 9.57, 12.51], [3.7, 1.23, 12.74], [1.04, 7.19, 12.98], [3.05, 5.44, 13.14], [7.16, 10.14, 13.36], [1.98, 3.02, 13.37], [0.32, 13.11, 13.98], [5.43, 11.93, 13.98], [8.88, 3.02, 14.59], [3.7, 10.14, 14.6], [7.81, 5.44, 14.83], [9.82, 7.19, 14.99], [7.16, 1.23, 15.22], [8.68, 9.57, 15.45], [4.67, 7.91, 15.73], [1.01, 2.89, 15.85], [1.06, 0.24, 15.94], [3.67, 0.0, 16.43], [2.02, 10.77, 16.58], [4.48, 4.23, 16.97], [6.59, 9.16, 17.07], [0.92, 6.57, 17.23], [6.93, 4.98, 17.31], [2.8, 8.41, 17.57], [7.96, 1.22, 17.66], [3.83, 12.18, 17.92], [9.83, 13.76, 18.0], [4.17, 1.97, 18.17], [6.27, 11.42, 18.26], [8.73, 3.58, 18.65], [7.08, 7.19, 18.8], [9.69, 7.43, 19.3], [9.75, 10.08, 19.38], [6.09, 0.72, 19.5], [2.08, 2.37, 19.78], [3.6, 8.42, 20.01], [0.93, 0.0, 20.24], [2.95, 12.63, 20.4], [7.05, 2.95, 20.63], [1.88, 10.21, 20.64], [0.21, 5.92, 21.25], [5.32, 4.74, 21.25], [8.77, 10.21, 21.86], [3.6, 2.95, 21.87], [7.7, 12.63, 22.09], [9.72, 0.0, 22.25], [7.05, 8.42, 22.49], [8.57, 2.37, 22.72], [4.56, 0.72, 23.0], [0.9, 10.08, 23.12], [0.96, 7.43, 23.2], [3.57, 7.19, 23.7], [1.92, 3.58, 23.85], [4.37, 11.42, 24.24], [6.48, 1.97, 24.33], [0.82, 13.76, 24.49], [6.82, 12.18, 24.58], [2.69, 1.22, 24.84], [7.85, 8.41, 24.92], [3.72, 4.98, 25.19], [9.72, 6.57, 25.27], [4.06, 9.16, 25.43], [6.17, 4.23, 25.52], [8.62, 10.77, 25.92], [6.98, 0.0, 26.07], [9.59, 0.24, 26.56], [9.64, 2.89, 26.65], [5.98, 7.91, 26.76], [1.97, 9.57, 27.04], [3.49, 1.23, 27.27], [0.83, 7.19, 27.51], [2.84, 5.44, 27.67], [6.94, 10.14, 27.89], [1.77, 3.02, 27.9], [0.11, 13.11, 28.51], [5.22, 11.93, 28.51], [8.66, 3.02, 29.13], [3.49, 10.14, 29.14], [7.59, 5.44, 29.36], [9.61, 7.19, 29.52], [6.95, 1.23, 29.76], [8.47, 9.57, 29.99], [4.52, 7.91, 30.19], [0.79, 2.91, 30.38], [0.73, 0.25, 30.43], [3.26, 0.21, 31.33], [1.86, 10.77, 31.22], [4.3, 4.26, 31.51], [6.35, 9.24, 31.57], [0.71, 6.57, 31.83], [6.74, 5.01, 31.88], [2.68, 8.34, 32.02], [7.66, 1.36, 32.23], [3.78, 12.23, 32.38], [9.56, 13.86, 32.58], [4.16, 3.14, 33.82], [6.2, 11.51, 32.77], [8.61, 3.66, 33.2], [6.84, 7.29, 33.36], [9.27, 8.06, 33.13], [9.42, 10.17, 34.51], [5.79, 0.96, 34.08], [1.77, 2.6, 34.71], [3.3, 8.36, 34.53], [1.65, 0.36, 33.52], [2.82, 12.71, 34.89], [7.16, 2.92, 35.39], [1.75, 10.39, 34.44], [5.3, 4.77, 35.53], [5.81, 6.49, 54.66], [7.13, 4.74, 54.27], [4.59, 4.76, 54.36], [5.87, 2.95, 54.11], [6.25, 7.11, 52.77], [2.56, 5.5, 52.1], [7.36, 5.07, 51.56], [7.25, 8.51, 50.88], [5.24, 5.67, 50.32], [8.37, 6.49, 49.7], [5.33, 5.8, 48.31], [6.61, 4.0, 48.02], [7.47, 8.82, 48.13], [5.36, 9.46, 47.78], [7.17, 4.81, 44.85], [5.07, 5.44, 44.49], [5.93, 3.07, 44.6], [7.21, 8.47, 44.31], [4.17, 7.77, 42.92], [7.29, 8.57, 42.29], [5.28, 5.73, 41.73], [8.59, 6.78, 41.02], [6.73, 3.93, 40.66], [6.32, 7.01, 39.73], [3.32, 6.49, 38.55], [4.58, 4.61, 38.97], [8.86, 7.13, 38.26], [6.77, 7.82, 37.87], [5.81, 13.68, 54.66], [7.13, 11.93, 54.27], [4.59, 11.95, 54.36], [5.87, 10.14, 54.11], [6.25, 14.3, 52.77], [2.56, 12.69, 52.1], [7.36, 12.26, 51.56], [7.25, 1.31, 50.88], [5.24, 12.86, 50.32], [8.37, 13.68, 49.7], [5.33, 12.99, 48.31], [6.61, 11.2, 48.02], [7.47, 1.63, 48.13], [5.36, 2.26, 47.78], [7.17, 12.0, 44.85], [5.07, 12.64, 44.49], [5.93, 10.26, 44.6], [7.21, 1.28, 44.31], [4.17, 0.58, 42.92], [7.32, 1.41, 42.3], [5.27, 12.92, 41.73], [8.56, 14.03, 41.05], [6.56, 11.12, 40.55], [6.23, 14.25, 39.79], [3.26, 13.74, 38.57], [4.5, 11.92, 38.41], [8.7, 0.18, 38.41], [6.66, 0.53, 37.86], [2.41, 8.89, 54.66], [3.72, 7.14, 54.27], [1.18, 7.15, 54.36], [2.46, 5.35, 54.11], [2.84, 9.51, 52.77], [9.37, 7.9, 52.1], [3.95, 7.46, 51.56], [3.84, 10.9, 50.88], [1.83, 8.06, 50.32], [4.96, 8.89, 49.7], [1.92, 8.19, 48.31], [3.2, 6.4, 48.02], [4.06, 11.22, 48.13], [1.96, 11.85, 47.78], [3.77, 7.21, 44.85], [1.66, 7.84, 44.49], [2.53, 5.47, 44.6], [3.81, 10.86, 44.31], [0.76, 10.17, 42.92], [3.88, 10.97, 42.3], [1.86, 8.16, 41.76], [5.16, 9.17, 41.05], [3.13, 6.44, 40.56], [2.84, 9.56, 39.86], [10.1, 8.91, 38.5], [1.21, 7.1, 38.3], [5.39, 9.52, 38.35], [3.31, 10.21, 37.98], [2.41, 1.7, 54.66], [3.72, 14.33, 54.27], [1.18, 14.34, 54.36], [2.46, 12.54, 54.11], [2.84, 2.32, 52.77], [9.37, 0.71, 52.1], [3.95, 0.27, 51.56], [3.84, 3.71, 50.88], [1.83, 0.87, 50.32], [4.96, 1.69, 49.7], [1.92, 1.0, 48.31], [3.2, 13.59, 48.02], [4.06, 4.03, 48.13], [1.96, 4.66, 47.78], [3.77, 0.01, 44.85], [1.66, 0.65, 44.49], [2.53, 12.66, 44.6], [3.81, 3.67, 44.31], [0.76, 2.98, 42.92], [3.89, 3.79, 42.3], [1.87, 0.96, 41.76], [5.22, 2.01, 41.1], [3.12, 13.54, 40.56], [2.85, 2.26, 39.85], [10.12, 1.8, 38.49], [1.08, 0.04, 38.29], [5.71, 2.32, 38.55], [3.49, 2.99, 38.04], [9.22, 11.28, 54.66], [0.31, 9.53, 54.27], [8.0, 9.55, 54.36], [9.28, 7.75, 54.11], [9.66, 11.91, 52.77], [5.97, 10.3, 52.1], [0.55, 9.86, 51.56], [0.43, 13.3, 50.88], [8.65, 10.46, 50.32], [1.55, 11.28, 49.7], [8.73, 10.59, 48.31], [10.01, 8.8, 48.02], [0.65, 13.62, 48.13], [8.77, 14.25, 47.78], [0.36, 9.6, 44.85], [8.48, 10.24, 44.49], [9.34, 7.86, 44.6], [0.4, 13.26, 44.31], [7.58, 12.57, 42.92], [0.46, 13.39, 42.3], [8.68, 10.54, 41.74], [1.74, 11.59, 41.06], [9.98, 8.76, 40.51], [9.63, 12.02, 39.83], [6.65, 11.32, 38.55], [7.96, 9.52, 38.34], [1.93, 11.99, 38.35], [10.11, 12.67, 37.96], [9.22, 4.09, 54.66], [0.31, 2.34, 54.27], [8.0, 2.36, 54.36], [9.28, 0.56, 54.11], [9.66, 4.72, 52.77], [5.97, 3.1, 52.1], [0.55, 2.67, 51.56], [0.43, 6.11, 50.88], [8.65, 3.27, 50.32], [1.55, 4.09, 49.7], [8.73, 3.4, 48.31], [10.01, 1.61, 48.02], [0.65, 6.42, 48.13], [8.77, 7.06, 47.78], [0.36, 2.41, 44.85], [8.48, 3.05, 44.49], [9.34, 0.67, 44.6], [0.4, 6.07, 44.31], [7.58, 5.37, 42.92], [0.47, 6.16, 42.29], [8.77, 3.38, 41.82], [1.79, 4.41, 41.03], [9.95, 1.64, 40.5], [9.71, 4.72, 39.74], [6.68, 4.27, 38.68], [7.91, 2.4, 36.93], [2.1, 4.69, 38.29], [10.21, 5.41, 37.86]], "relaxed_positions_A": [[0.3, 5.99, 6.78], [9.06, 10.29, 7.89], [4.65, 3.67, 7.67], [7.86, 12.61, 7.61], [9.47, 0.11, 8.46], [7.32, 8.45, 8.0], [8.71, 2.45, 8.02], [4.73, 0.68, 8.38], [1.29, 10.12, 8.27], [1.19, 7.51, 8.53], [3.77, 7.21, 9.12], [2.02, 3.57, 9.25], [4.52, 11.44, 9.75], [6.68, 1.88, 9.6], [1.13, 13.74, 10.05], [6.94, 12.2, 10.15], [2.99, 1.35, 10.24], [8.12, 8.37, 10.46], [3.73, 4.99, 10.59], [10.02, 6.6, 10.72], [4.26, 9.13, 10.88], [6.25, 4.32, 10.42], [8.83, 10.8, 11.4], [7.22, 0.08, 11.53], [9.83, 0.29, 12.07], [9.84, 2.92, 12.12], [6.19, 7.91, 12.23], [2.18, 9.57, 12.51], [3.7, 1.23, 12.74], [1.04, 7.19, 12.98], [3.05, 5.44, 13.14], [7.16, 10.14, 13.36], [1.98, 3.02, 13.37], [0.32, 13.11, 13.98], [5.43, 11.93, 13.98], [8.88, 3.02, 14.59], [3.7, 10.14, 14.6], [7.81, 5.44, 14.83], [9.82, 7.19, 14.99], [7.16, 1.23, 15.22], [8.68, 9.57, 15.45], [4.67, 7.91, 15.73], [1.01, 2.89, 15.85], [1.06, 0.24, 15.94], [3.67, 0.0, 16.43], [2.02, 10.77, 16.58], [4.48, 4.23, 16.97], [6.59, 9.16, 17.07], [0.92, 6.57, 17.23], [6.93, 4.98, 17.31], [2.8, 8.41, 17.57], [7.96, 1.22, 17.66], [3.83, 12.18, 17.92], [9.83, 13.76, 18.0], [4.17, 1.97, 18.17], [6.27, 11.42, 18.26], [8.73, 3.58, 18.65], [7.08, 7.19, 18.8], [9.69, 7.43, 19.3], [9.75, 10.08, 19.38], [6.09, 0.72, 19.5], [2.08, 2.37, 19.78], [3.6, 8.42, 20.01], [0.93, 0.0, 20.24], [2.95, 12.63, 20.4], [7.05, 2.95, 20.63], [1.88, 10.21, 20.64], [0.21, 5.92, 21.25], [5.32, 4.74, 21.25], [8.77, 10.21, 21.86], [3.6, 2.95, 21.87], [7.7, 12.63, 22.09], [9.72, 0.0, 22.25], [7.05, 8.42, 22.49], [8.57, 2.37, 22.72], [4.56, 0.72, 23.0], [0.9, 10.08, 23.12], [0.96, 7.43, 23.2], [3.57, 7.19, 23.7], [1.92, 3.58, 23.85], [4.37, 11.42, 24.24], [6.48, 1.97, 24.33], [0.82, 13.76, 24.49], [6.82, 12.18, 24.58], [2.69, 1.22, 24.84], [7.85, 8.41, 24.92], [3.72, 4.98, 25.19], [9.72, 6.57, 25.27], [4.06, 9.16, 25.43], [6.17, 4.23, 25.52], [8.62, 10.77, 25.92], [6.98, 0.0, 26.07], [9.59, 0.24, 26.56], [9.64, 2.89, 26.65], [5.98, 7.91, 26.76], [1.97, 9.57, 27.04], [3.49, 1.23, 27.27], [0.83, 7.19, 27.51], [2.84, 5.44, 27.67], [6.94, 10.14, 27.89], [1.77, 3.02, 27.9], [0.11, 13.11, 28.51], [5.22, 11.93, 28.51], [8.66, 3.02, 29.13], [3.49, 10.14, 29.14], [7.59, 5.44, 29.36], [9.61, 7.19, 29.52], [6.95, 1.23, 29.76], [8.47, 9.57, 29.99], [4.52, 7.9, 30.17], [0.79, 2.91, 30.39], [0.72, 0.26, 30.43], [3.26, 0.23, 31.33], [1.84, 10.73, 31.31], [4.31, 4.23, 31.48], [6.33, 9.23, 31.55], [0.68, 6.59, 31.84], [6.74, 5.04, 31.87], [2.72, 8.29, 32.06], [7.66, 1.37, 32.23], [3.77, 12.24, 32.38], [9.56, 13.87, 32.6], [4.17, 3.15, 33.81], [6.17, 11.47, 32.79], [8.6, 3.67, 33.2], [6.79, 7.29, 33.35], [9.22, 8.09, 33.12], [9.38, 10.06, 34.69], [5.79, 0.96, 34.09], [1.77, 2.61, 34.71], [3.25, 8.36, 34.58], [1.67, 0.35, 33.54], [2.79, 12.71, 34.89], [7.16, 2.95, 35.38], [1.67, 10.41, 34.2], [5.29, 4.79, 35.52], [5.81, 6.49, 54.64], [7.13, 4.74, 54.25], [4.59, 4.76, 54.34], [5.87, 2.96, 54.08], [6.25, 7.12, 52.74], [2.56, 5.5, 52.07], [7.36, 5.07, 51.54], [7.25, 8.51, 50.85], [5.24, 5.67, 50.3], [8.37, 6.49, 49.68], [5.33, 5.8, 48.29], [6.61, 4.01, 48.0], [7.47, 8.82, 48.11], [5.37, 9.46, 47.75], [7.17, 4.81, 44.83], [5.07, 5.45, 44.47], [5.94, 3.07, 44.57], [7.21, 8.47, 44.29], [4.17, 7.77, 42.89], [7.29, 8.56, 42.26], [5.28, 5.73, 41.71], [8.6, 6.78, 40.99], [6.74, 3.94, 40.64], [6.31, 6.99, 39.66], [3.34, 6.49, 38.55], [4.59, 4.61, 38.96], [8.88, 7.14, 38.25], [6.79, 7.86, 37.83], [5.81, 13.68, 54.64], [7.13, 11.93, 54.25], [4.59, 11.95, 54.34], [5.87, 10.15, 54.08], [6.25, 14.31, 52.74], [2.56, 12.7, 52.07], [7.36, 12.26, 51.54], [7.25, 1.32, 50.85], [5.24, 12.86, 50.3], [8.37, 13.68, 49.68], [5.33, 12.99, 48.29], [6.61, 11.2, 48.0], [7.47, 1.63, 48.11], [5.37, 2.27, 47.75], [7.17, 12.0, 44.83], [5.07, 12.64, 44.47], [5.94, 10.26, 44.57], [7.21, 1.28, 44.29], [4.17, 0.58, 42.89], [7.32, 1.41, 42.28], [5.26, 12.92, 41.72], [8.56, 14.03, 41.02], [6.55, 11.13, 40.55], [6.21, 14.23, 39.75], [3.26, 13.75, 38.57], [4.5, 11.93, 38.41], [8.7, 0.2, 38.4], [6.66, 0.54, 37.83], [2.41, 8.89, 54.64], [3.72, 7.14, 54.25], [1.18, 7.16, 54.34], [2.46, 5.35, 54.08], [2.85, 9.51, 52.74], [9.38, 7.9, 52.07], [3.95, 7.47, 51.54], [3.84, 10.91, 50.85], [1.83, 8.07, 50.3], [4.96, 8.89, 49.68], [1.92, 8.2, 48.29], [3.2, 6.4, 48.0], [4.06, 11.22, 48.11], [1.96, 11.86, 47.75], [3.77, 7.21, 44.83], [1.66, 7.84, 44.47], [2.53, 5.47, 44.57], [3.81, 10.87, 44.29], [0.76, 10.17, 42.89], [3.87, 10.96, 42.27], [1.86, 8.16, 41.74], [5.15, 9.17, 41.01], [3.14, 6.44, 40.55], [2.83, 9.55, 39.81], [10.13, 8.92, 38.51], [1.22, 7.11, 38.32], [5.4, 9.53, 38.35], [3.32, 10.23, 37.94], [2.41, 1.7, 54.64], [3.72, 14.33, 54.25], [1.18, 14.35, 54.34], [2.46, 12.54, 54.08], [2.85, 2.32, 52.74], [9.38, 0.71, 52.07], [3.95, 0.27, 51.54], [3.84, 3.71, 50.85], [1.83, 0.87, 50.3], [4.96, 1.7, 49.68], [1.92, 1.0, 48.29], [3.2, 13.6, 48.0], [4.06, 4.03, 48.11], [1.96, 4.66, 47.75], [3.77, 0.02, 44.83], [1.66, 0.65, 44.47], [2.53, 12.66, 44.57], [3.81, 3.68, 44.29], [0.76, 2.98, 42.89], [3.89, 3.79, 42.27], [1.86, 0.96, 41.74], [5.22, 2.01, 41.06], [3.11, 13.54, 40.56], [2.85, 2.23, 39.81], [10.12, 1.82, 38.48], [1.08, 0.05, 38.29], [5.73, 2.32, 38.53], [3.5, 3.0, 38.01], [9.22, 11.29, 54.64], [0.31, 9.54, 54.25], [8.0, 9.55, 54.34], [9.28, 7.75, 54.08], [9.66, 11.91, 52.74], [5.97, 10.3, 52.07], [0.55, 9.86, 51.54], [0.43, 13.3, 50.85], [8.65, 10.46, 50.3], [1.55, 11.28, 49.68], [8.74, 10.59, 48.29], [10.02, 8.8, 48.0], [0.66, 13.62, 48.11], [8.77, 14.25, 47.75], [0.36, 9.61, 44.83], [8.48, 10.24, 44.47], [9.34, 7.86, 44.57], [0.4, 13.26, 44.29], [7.58, 12.57, 42.89], [0.46, 13.38, 42.27], [8.67, 10.54, 41.72], [1.74, 11.59, 41.03], [9.98, 8.76, 40.52], [9.6, 12.02, 39.77], [6.66, 11.34, 38.56], [7.97, 9.54, 38.38], [1.92, 12.0, 38.36], [10.13, 12.69, 37.92], [9.22, 4.1, 54.64], [0.31, 2.34, 54.25], [8.0, 2.36, 54.34], [9.28, 0.56, 54.08], [9.66, 4.72, 52.74], [5.97, 3.11, 52.07], [0.55, 2.67, 51.54], [0.43, 6.11, 50.85], [8.65, 3.27, 50.3], [1.55, 4.09, 49.68], [8.74, 3.4, 48.29], [10.02, 1.61, 48.0], [0.66, 6.43, 48.11], [8.77, 7.06, 47.75], [0.36, 2.41, 44.83], [8.48, 3.05, 44.47], [9.34, 0.67, 44.57], [0.4, 6.07, 44.29], [7.58, 5.38, 42.89], [0.47, 6.16, 42.27], [8.77, 3.38, 41.81], [1.8, 4.4, 40.99], [9.95, 1.64, 40.49], [9.71, 4.71, 39.69], [6.69, 4.29, 38.67], [7.94, 2.41, 36.91], [2.11, 4.69, 38.27], [10.23, 5.43, 37.83]], "largest_force_eV_per_A": 0.045}, "notes_on_the_results": {"warnings": ["The slab of Ga₇Te₁₀ carries a field, by which its levels are put 0.63 eV lower at the interface than in its middle. The values are less sure for that.", "Alone, the slab of Ga₇Te₁₀ has states deep in its gap, as a face that isn't fully reconstructed does. Its bare levels, the dipole and the work may therefore be far from a real surface's, and so may the line-up where the crystals hardly bond.", "The joined cell has next to no gap in r²SCAN, so the offsets depend on how the states there are filled.", "The joined cell has rearranged, moving an atom of Ga in Ga₇Te₁₀ by 1.6 Å and an atom of O in SrBi₂O₄ by 1.3 Å, and another search could end elsewhere.", "Alone, the slab of Ga₇Te₁₀ has rearranged, moving an atom of Ga by 1.9 Å, much as in the joined cell. Its bare levels are that slab's, and the work is measured against it."]}, "run_times": ["structure search with the learned potential PET-MAD and D3 (304 atoms): 714 s on 16 vCPUs (Intel Xeon).", "r²SCAN+rVV10 potentials and edges of a bulk crystal in our DFT code, 2 runs (14 to 34 atoms): 9 to 32 s each on 16 vCPUs (AMD EPYC, Intel Xeon).", "HSE06 band edges of a bulk crystal in our DFT code (34 atoms): 57 s on 60 vCPUs (AMD EPYC).", "HSE06 band edges of a bulk crystal in our DFT code (14 atoms): 13 s on 16 vCPUs (AMD EPYC).", "r²SCAN+rVV10 relaxation of a slab in our DFT code (304 atoms): 1,430 s on 60 vCPUs (Intel Xeon).", "r²SCAN+rVV10 single point of a slab in our DFT code (304 atoms): 508 s on 60 vCPUs (Intel Xeon).", "r²SCAN+rVV10 relaxation of a slab in our DFT code, 2 runs (136 to 168 atoms): 249 to 1,268 s each on 16 vCPUs (Intel Xeon).", "r²SCAN+rVV10 single point of a slab in our DFT code, 2 runs (136 to 168 atoms): 141 to 730 s each on 16 vCPUs (Intel Xeon)."]}